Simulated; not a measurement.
{"material": "Im-3m Ta(111) on P6₃/mmc MoTe₂(0001)", "family": "metals on semiconductors and insulators", "design": {"substrate": "MoTe2", "film": "Ta", "fit": 1}, "method": "One abrupt interface between two stoichiometric slabs in vacuum, at 0 K, with the film strained to the substrate. Indices are on the axes of each space group's standard setting. Each crystal was relaxed beforehand in r²SCAN+rVV10 in VASP. The learned potential PET-MAD ranked its faces and endings, and with D3 chose the arrangement, and but for magnetic metals and some other magnets set the film's thinning and inner displacements and each slab's far face, which DFT holds as they are. r²SCAN+rVV10 in our DFT code (PAW, 480 eV, dipole correction) relaxed up to 6 Å on each side of the interface, and the same atoms of each slab alone, for up to three pairs of endings. The values are those of the pair with the highest work of separation less the cost of its two cuts, which is the potential's less what the bare slabs gain in DFT. Band edges are those of the unstrained bulk crystals in HSE06, plus any spin–orbit shift from r²SCAN in VASP, lined up by the atoms' potentials in each slab's middle, and followed to the interface along any field there.", "check_against_measurements": {"summary": "The barriers were compared with published measurements on 249 pairs, whatever face was measured and with a pair's two barriers related by its measured gap, and were 0.45 eV off for electrons and 0.53 for holes (root mean square), with the largest misses on wide gaps. Their differences between two substrates under one metal beat predicting none, though for electrons only narrowly without the gaps of over 5 eV, but those between two metals on one substrate didn't: they were 0.44 eV off against 0.38, though 70% of those measured at 0.2 eV or more had the right sign. The works were compared with those of 62 pairs, mostly from liquid drops on ceramics or glass and then raised by 28% (the median by which the solid metals' calculated surface energies exceed their liquids' measured surface tensions), and were 0.76 J/m² too high on average, most of all on nitrides, SiC and diamond, and their differences were worse than predicting none (1.04 against 0.54 J/m²). The dipole is unchecked. Where two metals' barriers were calculated to differ by 0.65 eV or more, the measured difference was typically a third of that, so a ranking of metals is the calculation's, and may not hold in real contacts. The 25 electron barriers that were calculated at 0.6 eV or less, with 1.5 eV or more for holes, were 0.5 eV too low on average. About a fifth of the library was added after this comparison: most of its magnets, ordered alloys and semimetals, every crystal of over 24 atoms, and those with Pr, Nd or a noble gas. Eleven electron barriers with those metals, seven of them Cr's, were then 0.77 eV off, or 0.43 without Cr on BN, which was 2.2 eV too low. Three more were stopped unfinished.", "properties": {"electron barrier": {"bar": "missed, with an error in a change of substrate of 0.63 eV, against a bar of 0.40 and 1.31 for predicting no change", "least_change_taken_as_resolved": "0.65 eV"}, "hole barrier": {"bar": "missed, with an error in a change of substrate of 0.80 eV, against a bar of 0.40 and 1.71 for predicting no change", "least_change_taken_as_resolved": "0.8 eV"}}, "failed": {"a barrier's change between two metals on one substrate": "an error of 0.44 eV, against a bar of 0.40 and 0.38 for predicting no change", "work of separation": "an error in a change of 1.04 J/m², against a bar of 0.45 and 0.54 for predicting no change"}}, "known_limit": "Against measurements of liquid metals on crystals with a gap, this method's works of separation did worse than predicting no change. They are those of ideal, clean faces, and can be many times the measured ones, above all on diamond, SiC and nitrides.", "warnings": ["Nothing tests how far the two crystals would react in time, or whether this interface could be grown. Other faces, endings or oxygen contents can give very different values."], "substrate": {"formula": "MoTe2", "space_group": "P6_3/mmc", "lattice_lengths_A": [3.546, 3.546, 14.239], "face": "(0001)", "cells_in_the_ending": 1, "outer_planes_before_relaxing": "Te, Mo at 1.8 Å", "on_the_relaxed_bare_face": "each element's outermost atom lies at a depth of 0.0 Å for Te and 1.8 Å for Mo", "hse06_gap_eV": 1.21, "r2scan_rvv10_gap_without_spin_orbit_coupling_eV": 0.9, "spin_orbit_coupling_included": true, "bare_ionisation_energy_eV": 5.14, "bare_electron_affinity_eV": 3.93}, "film": {"formula": "Ta", "space_group": "Im-3m", "lattice_lengths_A": [3.294, 3.294, 3.294], "face": "(111)", "cells_in_the_ending": 1, "outer_planes_before_relaxing": "Ta, Ta at 1.0 Å, Ta at 1.9 Å, Ta at 2.9 Å", "note": "The lattice lengths are the unstrained crystal's, and the bare levels the strained film's.", "bare_work_function_eV": 3.99}, "fit": "4 cells of Ta(111) on 7 of MoTe₂(0001), with [01-1] along [5-4-10], in 76.2 Å² and 136 atoms; the film is strained by +0.7% and +0.7% in the plane and −0.6% along its normal", "values": {"electron_barrier_eV": 0.34, "hole_barrier_eV": 0.87, "work_of_separation_J_per_m2": 1.38, "shortest_distance_across_A": 2.74, "interface_dipole_eV": -0.28}, "standard_errors": {}, "definitions": {"electron_barrier_eV": "The substrate's conduction edge less the Fermi level.", "hole_barrier_eV": "The Fermi level less the substrate's valence edge.", "work_of_separation_J_per_m2": "The energy to part the interface into two relaxed slabs, with the film still strained.", "shortest_distance_across_A": "The shortest distance between an atom of the substrate and one of the film.", "interface_dipole_eV": "How far joining raises the film's levels against the substrate's, from where a common vacuum level puts them."}, "search": ["the learned potential PET-MAD, with D3's dispersion, relaxed 32 placings, and has a work of separation of 1.63 J/m² for this one", "MoTe₂ ends, before relaxing and in one cell of its face, in Te, Mo at 1.8 Å"], "other_endings": [], "bonding": "shortest distance across 2.74 Å (Ta–Te, the film's atom first); contacts within 1.17 times their covalent radii and 0.7 Å of both atoms' shortest: Ta–Te 15.7 per nm² at 2.74–3.40 Å", "structure": {"cell_A": [[-1.773, 9.212, 0.0], [-7.092, -6.142, 0.0], [0.0, 0.0, 51.2]], "symbols": "Te Mo Te Te Mo Te Te Mo Te Te Mo Te Te Mo Te Te Mo Te Te Mo Te Te Mo Te Te Mo Te Te Mo Te Te Mo Te Te Mo Te Te Mo Te Te Mo Te Te Mo Te Te Mo Te Te Mo Te Te Mo Te Te Mo Te Te Mo Te Te Mo Te Te Mo Te Te Mo Te Te Mo Te Te Mo Te Te Mo Te Te Mo Te Te Mo Te Ta Ta Ta Ta Ta Ta Ta Ta Ta Ta Ta Ta Ta Ta Ta Ta Ta Ta Ta Ta Ta Ta Ta Ta Ta Ta Ta Ta Ta Ta Ta Ta Ta Ta Ta Ta Ta Ta Ta Ta Ta Ta Ta Ta Ta Ta Ta Ta Ta Ta Ta Ta", "substrate_atoms": 84, "positions_from_the_learned_potential_A": [[-3.55, -2.05, 6.62], [-5.33, -1.02, 8.41], [-3.55, -2.05, 10.2], [-5.32, -1.02, 13.68], [-3.55, -2.05, 15.48], [-5.32, -1.02, 17.27], [-3.55, -2.05, 20.8], [-5.32, -1.02, 22.6], [-3.55, -2.05, 24.39], [-5.36, -1.06, 27.91], [-3.51, -2.09, 29.64], [-5.35, -1.01, 31.29], [-5.32, 1.02, 6.62], [-7.1, 2.05, 8.41], [-5.32, 1.02, 10.2], [-7.09, 2.05, 13.68], [-5.32, 1.02, 15.48], [-7.09, 2.05, 17.27], [-5.32, 1.02, 20.8], [-7.09, 2.05, 22.6], [-5.32, 1.02, 24.39], [-7.09, 2.01, 27.91], [-5.18, 1.08, 29.65], [-7.13, 2.01, 31.29], [-1.78, 1.02, 6.62], [-3.55, 2.05, 8.41], [-1.78, 1.02, 10.2], [-3.55, 2.05, 13.68], [-1.77, 1.02, 15.48], [-3.55, 2.05, 17.27], [-1.77, 1.02, 20.8], [-3.55, 2.05, 22.6], [-1.77, 1.02, 24.39], [-3.46, 2.03, 27.87], [-1.79, 1.0, 29.78], [-3.64, 2.14, 31.68], [-3.55, 4.09, 6.62], [-5.33, 5.12, 8.41], [-3.55, 4.09, 10.2], [-5.32, 5.12, 13.68], [-3.55, 4.09, 15.48], [-5.32, 5.12, 17.27], [-3.55, 4.09, 20.8], [-5.32, 5.12, 22.6], [-3.55, 4.09, 24.39], [-5.34, 5.1, 27.84], [-3.61, 4.05, 29.63], [-5.34, 5.1, 31.5], [-7.1, 4.09, 6.62], [-7.1, -4.09, 8.41], [-7.1, 4.09, 10.2], [-7.09, -4.09, 13.68], [-7.09, 4.09, 15.48], [-7.09, -4.09, 17.27], [-7.09, 4.09, 20.8], [-7.09, -4.09, 22.6], [-7.09, 4.09, 24.39], [-7.17, -4.21, 27.87], [-7.12, 4.13, 29.64], [-6.98, -4.1, 31.69], [-7.1, -2.05, 6.62], [-1.78, 5.12, 8.41], [-7.1, -2.05, 10.2], [-1.77, 5.12, 13.68], [-7.09, -2.05, 15.48], [-1.77, 5.12, 17.27], [-7.09, -2.05, 20.8], [-1.77, 5.12, 22.6], [-7.09, -2.05, 24.39], [-1.79, 5.13, 27.91], [-7.13, -2.25, 29.65], [-1.76, 5.1, 31.29], [-1.78, 7.17, 6.62], [-1.78, -1.02, 8.41], [-1.78, 7.16, 10.2], [-1.77, -1.02, 13.68], [-1.77, 7.17, 15.48], [-1.77, -1.02, 17.27], [-1.77, 7.17, 20.8], [-1.77, -1.02, 22.6], [-1.77, 7.17, 24.39], [-1.85, -0.95, 27.86], [-1.94, 7.25, 29.65], [-1.85, -1.16, 31.69], [-1.8, 1.02, 44.58], [-0.92, 3.58, 43.84], [-3.58, 3.07, 43.11], [-6.24, 2.55, 42.0], [-0.92, 3.58, 41.11], [-3.58, 3.06, 40.16], [-1.81, 1.01, 39.2], [-0.93, 3.56, 38.26], [-3.57, 3.05, 37.3], [-1.8, 1.01, 36.33], [-0.93, 3.57, 35.33], [-3.55, 3.04, 34.46], [-1.8, 1.01, 33.57], [-6.24, 2.56, 44.58], [-5.35, 5.11, 43.84], [-6.24, -4.61, 43.11], [-1.81, 1.02, 42.0], [-5.35, 5.11, 41.11], [-6.24, -4.61, 40.16], [-6.24, 2.55, 39.2], [-5.35, 5.11, 38.26], [-6.26, -4.62, 37.31], [-6.24, 2.55, 36.43], [-5.34, 5.11, 35.32], [-6.25, -4.62, 34.46], [-6.24, 2.54, 33.83], [-2.69, 5.63, 44.58], [-1.8, 8.19, 43.84], [-2.69, -1.54, 43.11], [-5.35, -2.05, 42.0], [-1.81, 8.18, 41.11], [-2.7, -1.54, 40.16], [-2.7, 5.62, 39.2], [-1.81, 8.19, 38.27], [-2.69, -1.53, 37.3], [-2.69, 5.62, 36.43], [-1.8, 8.19, 35.33], [-2.68, -1.53, 34.46], [-2.67, 5.62, 33.83], [-5.35, -2.05, 44.58], [-4.46, 0.51, 43.84], [-7.12, -0.0, 43.11], [-2.69, 5.63, 42.0], [-4.47, 0.5, 41.11], [-7.13, -0.01, 40.16], [-5.36, -2.06, 39.2], [-4.46, 0.51, 38.26], [-7.12, -0.01, 37.34], [-5.35, -2.06, 36.44], [-4.45, 0.49, 35.33], [-7.12, -0.01, 34.6], [-5.35, -2.04, 33.83]], "relaxed_positions_A": [[-3.55, -2.05, 6.62], [-5.33, -1.02, 8.41], [-3.55, -2.05, 10.2], [-5.32, -1.02, 13.68], [-3.55, -2.05, 15.48], [-5.32, -1.02, 17.27], [-3.55, -2.05, 20.8], [-5.32, -1.02, 22.6], [-3.55, -2.05, 24.39], [-5.32, -1.04, 27.87], [-3.53, -2.1, 29.65], [-5.32, -1.0, 31.35], [-5.32, 1.02, 6.62], [-7.1, 2.05, 8.41], [-5.32, 1.02, 10.2], [-7.09, 2.05, 13.68], [-5.32, 1.02, 15.48], [-7.09, 2.05, 17.27], [-5.32, 1.02, 20.8], [-7.09, 2.05, 22.6], [-5.32, 1.02, 24.39], [-7.1, 2.04, 27.88], [-5.27, 1.04, 29.65], [-7.13, 2.02, 31.35], [-1.78, 1.02, 6.62], [-3.55, 2.05, 8.41], [-1.78, 1.02, 10.2], [-3.55, 2.05, 13.68], [-1.77, 1.02, 15.48], [-3.55, 2.05, 17.27], [-1.77, 1.02, 20.8], [-3.55, 2.05, 22.6], [-1.77, 1.02, 24.39], [-3.47, 2.02, 27.92], [-1.78, 1.01, 29.83], [-3.65, 2.16, 31.65], [-3.55, 4.09, 6.62], [-5.33, 5.12, 8.41], [-3.55, 4.09, 10.2], [-5.32, 5.12, 13.68], [-3.55, 4.09, 15.48], [-5.32, 5.12, 17.27], [-3.55, 4.09, 20.8], [-5.32, 5.12, 22.6], [-3.55, 4.09, 24.39], [-5.33, 5.1, 27.82], [-3.59, 4.08, 29.65], [-5.32, 5.1, 31.5], [-7.1, 4.09, 6.62], [-7.1, -4.09, 8.41], [-7.1, 4.09, 10.2], [-7.09, -4.09, 13.68], [-7.09, 4.09, 15.48], [-7.09, -4.09, 17.27], [-7.09, 4.09, 20.8], [-7.09, -4.09, 22.6], [-7.09, 4.09, 24.39], [-7.15, -4.17, 27.92], [-7.08, 4.12, 29.65], [-6.95, -4.08, 31.65], [-7.1, -2.05, 6.62], [-1.78, 5.12, 8.41], [-7.1, -2.05, 10.2], [-1.77, 5.12, 13.68], [-7.09, -2.05, 15.48], [-1.77, 5.12, 17.27], [-7.09, -2.05, 20.8], [-1.77, 5.12, 22.6], [-7.09, -2.05, 24.39], [-1.78, 5.11, 27.87], [-7.09, -2.12, 29.65], [-1.75, 5.08, 31.36], [-1.78, 7.17, 6.62], [-1.78, -1.02, 8.41], [-1.78, 7.16, 10.2], [-1.77, -1.02, 13.68], [-1.77, 7.17, 15.48], [-1.77, -1.02, 17.27], [-1.77, 7.17, 20.8], [-1.77, -1.02, 22.6], [-1.77, 7.17, 24.39], [-1.81, -0.96, 27.93], [-1.84, 7.18, 29.66], [-1.84, -1.18, 31.66], [-1.81, 1.0, 44.58], [-0.92, 3.55, 43.84], [-3.58, 3.04, 43.11], [-6.24, 2.53, 42.0], [-0.92, 3.55, 41.11], [-3.58, 3.04, 40.15], [-1.81, 0.99, 39.2], [-0.92, 3.56, 38.26], [-3.56, 3.06, 37.34], [-1.8, 1.03, 36.36], [-0.89, 3.6, 35.35], [-3.53, 3.04, 34.49], [-1.78, 1.03, 33.6], [-6.24, 2.53, 44.58], [-5.35, 5.09, 43.84], [-6.24, -4.63, 43.11], [-1.81, 0.99, 42.0], [-5.35, 5.09, 41.11], [-6.24, -4.64, 40.15], [-6.24, 2.53, 39.2], [-5.35, 5.1, 38.25], [-6.25, -4.61, 37.34], [-6.24, 2.57, 36.46], [-5.33, 5.12, 35.31], [-6.27, -4.63, 34.49], [-6.19, 2.58, 33.86], [-2.69, 5.6, 44.58], [-1.8, 8.16, 43.84], [-2.69, -1.56, 43.11], [-5.35, -2.08, 42.0], [-1.81, 8.16, 41.11], [-2.7, -1.57, 40.15], [-2.7, 5.6, 39.2], [-1.81, 8.19, 38.26], [-2.68, -1.51, 37.33], [-2.69, 5.62, 36.46], [-1.79, 8.17, 35.36], [-2.67, -1.48, 34.48], [-2.72, 5.64, 33.87], [-5.35, -2.07, 44.58], [-4.46, 0.48, 43.84], [-7.12, -0.03, 43.11], [-2.7, 5.6, 42.0], [-4.47, 0.48, 41.11], [-7.13, -0.03, 40.15], [-5.36, -2.08, 39.2], [-4.45, 0.51, 38.26], [-7.11, 0.0, 37.34], [-5.33, -2.05, 36.47], [-4.46, 0.53, 35.37], [-7.1, 0.01, 34.54], [-5.34, -2.08, 33.88]], "largest_force_eV_per_A": 0.02}, "run_times": ["structure search with the learned potential PET-MAD and D3 (136 atoms): 208 s on 16 vCPUs (AMD EPYC).", "r²SCAN+rVV10 potentials and edges of a bulk crystal in our DFT code (6 atoms): 4 s on 16 vCPUs (AMD EPYC).", "HSE06 band edges of a bulk crystal in our DFT code (6 atoms): 31 s on 16 vCPUs (Intel Xeon).", "r²SCAN+rVV10 relaxation of a slab in our DFT code, 3 runs (52 to 136 atoms): 39 to 529 s each on 16 vCPUs (AMD EPYC).", "r²SCAN+rVV10 single point of a slab in our DFT code (136 atoms): 181 s on 60 vCPUs (AMD EPYC).", "r²SCAN+rVV10 single point of a slab in our DFT code, 2 runs (52 to 84 atoms): 61 to 97 s each on 16 vCPUs (AMD EPYC)."]}